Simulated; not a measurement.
{"formula": "MgAtBr", "space_group": "C2/m", "property": "Bader charges", "method": {"name": "r²SCAN+rVV10, with Bader's analysis of the density", "program": "our DFT code", "known_error": "In our tests on over 100 crystals, our DFT code's and VASP's mean charges of an element differed by 0.01 e in the median, and by about 0.3 e at most, in perchlorates, where our DFT code's match a calculation with all the electrons."}, "notes": ["A Bader charge is not an oxidation state: in a salt it's usually smaller, and in an alloy it also counts how the atoms share the space.", "Our own script averages the atoms' charges, and gives any maximum of the density on a bond between two like atoms of a non-metal or metalloid to those atoms.", "The values leave out spin–orbit coupling.", "The remaining notes are on the crystal's structure and ground state.", "Nearly all the compounds of At from which the hull is built are copies of like elements' compounds, so a missing competing phase is likelier than usual.", "Spin–orbit coupling, left out unless a result names it, is strong in At. In our r²SCAN tests it raised four astatides' formation energies by 0.2 eV per At atom, lowered KAtF₄'s by as much, and narrowed the astatides' gaps by up to 0.9 eV.", "The gap in r²SCAN+rVV10 is typically 20 to 30% too narrow, by our tests.", "With spin–orbit coupling a gap in r²SCAN+rVV10 is usually too narrow, so it needn't be nearer the real one than the gap without."], "values": {"mean_charges_e": {"Mg": 1.68, "At": -0.79, "Br": -0.89}, "mean_basin_volumes_Å3": {"Mg": 6.4, "At": 51.9, "Br": 38.2}}, "structure": {"cell": {"a": 14.638, "b": 4.096, "c": 6.951, "beta": 112.12}, "sites": [["Mg", "4i", 0.2504, 0, 0.2601], ["At", "4i", 0.1156, 0, 0.8123], ["Br", "4i", 0.3547, 0, 0.6687]], "relaxed_in": "r²SCAN+rVV10", "starting_structure": "a guess, made by putting other elements into another crystal's structure, with its cell estimated from like compounds, by learned potentials and a fit to DFT's volumes"}, "ground_state": {"method": "r²SCAN+rVV10", "program": "our DFT code", "energy_above_hull_meV_per_atom": 18, "magnetic_order": "none"}, "run_times": {"this_property": ["Our DFT code, r²SCAN+rVV10 single point with Bader charges (6 atoms, 192 k-points): 29 s on 4 vCPUs (Intel Xeon)."]}}